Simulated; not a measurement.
{"step": "SiI2OH* → SiIOH* + I*", "face": "Mo₅Si₃(110)", "method": "r²SCAN+rVV10 single points in two plane-wave PAW programs, our DFT code and VASP 6.6.1 (at 600 eV, mostly on its GW or hard potentials, with real-space projectors and from a rough start in RPBE), on a saddle and the minima on its two sides, as rev-vdW-DF2 made them from a learned potential's path. They share the slab of 54 atoms, the k-mesh and the smearing. Both values are without spin, so that they can be compared. rev-vdW-DF2 found no moment at the saddle, though r²SCAN may have a lower, magnetic state. The minima needn't be the lowest states of the reactants and products, and a star marks what is adsorbed. This tests the programs, and says nothing of the functional's own error.", "bonded": {"before": "O to 1 Mo; Si to 2 Mo", "top": "O to 1 Mo; Si to 2 Mo; I to 1 Mo", "after": "O to 1 Mo; Si to 2 Mo and 1 Si; I to 2 Mo"}, "top_above_the_minimum_before_it_eV": {"our DFT code": 0.328, "VASP": 0.335, "difference": "0.007 eV, 2.1% of their mean size"}, "top_above_the_minimum_after_it_eV": {"our DFT code": 0.709, "VASP": 0.71, "difference": "0.001 eV, 0.1% of their mean size"}, "run_times": ["r²SCAN+rVV10 single point on a slab in our DFT code, with a search for lower electronic states, 3 runs (59 atoms): 78 to 172 s each on 16 vCPUs (AMD EPYC, Intel Xeon)."]}